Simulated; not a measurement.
{"series": "Thermal ALD from Ir(CH2CHCH2)(CO)3 and H2O", "what_changes": "the film or its face", "about": "These values are gathered from the members' own records, and the series may have further members that aren't given here. A pair of members is compared in the methods that have both. The methods disagree on it if two put it in opposite orders, each by more than any stated margin, and it's otherwise too close to tell if one is within that margin. Signs are counted likewise. A percentage is null where the mean size is within the margin. Agreement between methods doesn't show that they're right.", "quantities": [{"quantity": "the lowest temperature at which the film grows, limited or not, in K", "methods_and_checks": ["Our own mean-field simulations of thermal ALD on one face of the film, every 25 °C from 50 to 650 °C, with rate constants from plane-wave DFT: rev-vdW-DF2's structures and vibrations, and each functional's single points. The model has only the film's own surface and buries free carbon only where a quantity says so, so it can miss the decomposition that ends a real window. It assumes that by-products never return, so that an uphill cycle can run, that a dose of Si or B limits itself, and that just one layer of a compound film can react in a cycle, and mixes freely. It also assumes that H and a co-reactant's own species don't crowd the precursor's, though in DFT's layers they do. Many windows rest on that, so a note gives rev-vdW-DF2's value with shared crowding where it differs. Each cycle has its own list of steps, whose choice can change a carbon-bearing precursor's growth hundreds of times, and decide whether there is any. A full layer can jam, since a step's products need their whole size in it, which can give a false lack of growth. Growth can be very sensitive to those sizes: making one residue 7% smaller cut one cycle's a hundredfold, and giving fragments that differ only in H their own sizes, in place of one, moved some onsets by over 200 K, in several functionals alike. Growth counts as the film's where it's near its composition, the precursor doesn't go on depositing with its residues, and no one foreign solid stays favoured, with over one atom a nm² of its foreign elements on the face, through all the doses (in unlimited growth, the precursor's) of the last cycle, or of most of the last ones where they swing. One usually is after some dose, so a real film may be impure. Growth doesn't count as self-limited where a longer dose of the precursor, or of a co-reactant with Al or Zn, was found to raise the deposit steeply, to several layers. All four functionals put every checked deposition from a halide, a carbonyl or RuO4 too far uphill, by about half of its enthalpy's mean size, so a lack of growth, or etching, may be false even where they agree. This model missed our pass mark against published processes (70% of each outcome right, and temperatures within 50 K, better than guessing their median and 75% in order). So did an earlier version, whose cases guided its changes. It ran at its own doses, on flat faces, and is fitted to no case, but wasn't built blind to any. Growth counted, self-limited or not, at any temperature that the paper tried, unless one foreign solid stayed favoured. The figures are rev-vdW-DF2's. Its new cases are too few for a pass. Of 6 processes that grew the metal, it grew it in 3, but all of those are just old cases with one more dose. In 6 that grew an oxide or a nitride, it grew no metal, but nothing else either. For 7 precursors, its temperatures of decomposition were a mean 219 K from the published ones (42% of the absolute temperature; +162 K with its sign), or 120 K (23%; +40 K) if their carbon can become graphite, against 85 K for guessing their median. Many of the published ones are only upper bounds, and one is disputed. On the old cases, which are no test of the changes, it grew the metal in 19 of the 24 that did (RPBE in 4, and rev-vdW-DF2 in 2 if every adsorbate crowds every other), and wrongly in 3 of the 11 that didn't. It was off by 78 K (16%; +58 K) in 18 lowest reported temperatures of growth, against 47 K for guessing, and by 267 K (50%; +255 K) in 8 of decomposition, or 126 K (24%; +37 K) with graphite, against 86 K. Temperatures outside 50 to 650 °C count as those ends, and without graphite 9 of the 15 precursors didn't decompose below 650 °C. Most of the processes that grew the metal burn the ligands of Ru, Rh or Ir, and none confirms the model's growth from a chloride, or of a silicide or an aluminide. The model also missed our pass mark on published processes for Co, Cu, Ni, Pt, W and four nitrides, with no silicide or aluminide among them. They were listed beforehand, but the model was then changed after runs on closely related cycles, and a few weren't calculated. In rev-vdW-DF2 it grew the metal in 13 of 15 that did (7 if every adsorbate crowds every other, and 4 in RPBE), though two of those were only a Cu precursor's own decomposition. The count stayed at 13 until more of nitrogen's steps were added, which made it 14, but that came after these results had been seen, so the gain is no test. It grew the metal in just 2 of 12 more that had been set aside as poorer tests. It grew a conducting nitride in 2 of 10 that did, and only from 450 °C. Of 28 that gave an oxide, another nitride or nothing, it wrongly grew the conductor in 11 (4 with that crowding), and nothing in 14. With O₂ or O₃ as the only co-reactant, all 12 processes of Co, Cu, Ni and W really gave oxides, but it gave the metal in 7. It was off by a mean 122 K (23% of the absolute temperature; +89 K with its sign) in 11 lowest reported temperatures of growth, most of all on the nitrides, against 79 K for guessing their median. In 11 temperatures of decomposition, many only bounds and none on Cu or Ni, it was off by 264 K (51%; +264 K), or 135 K (26%; +84 K) with graphite, against 66 K. Those figures count as 650 °C the 2 that didn't grow below that, and the 7 that didn't decompose (1 with graphite)."], "members": [{"member": "Ir(100)", "note": "Perhaps lower in r²SCAN+rVV10. With shared crowding, none. The cycles already deposit from 448 K in rev-vdW-DF2 (solid C), 448 K in optB88-vdW (solid C) and 473 K in RPBE (solid C), and only the favouring of that solid keeps this from counting. How much of it would form wasn't calculated. At 250 °C rev-vdW-DF2 favours solid C after Ir(CH2CHCH2)(CO)3, by 1.40 eV an atom. The model keeps such atoms on top, for another dose to remove, so a real film may be less pure, or that solid. As the precursor lands, a ligand already lets go of much of its hold on the metal, so its binding includes that, and its first barriers aren't those of the whole molecule. Whether a search finds such a form is partly chance, and can make similar precursors' binding differ by over 2 eV. The precursor's carbon has no sink in the model's main runs, so any that stays shuts the face, and limits the growth by assumption. A lack of deposition by the precursor alone, or a window's upper end, is therefore no sign that it's stable. In the other limit, if its carbon can also become graphite with no barrier, which may be too easy, the precursor alone first goes on depositing at 175 °C in rev-vdW-DF2. Growth counts as self-limited at 225 °C in optB88-vdW, though it's unlimited at a lower temperature. Only thresholds tell the two apart, so it may still rise in step with the dose. "}, {"member": "Ir(111)", "note": "None up to 923 K in RPBE. With shared crowding, none. The cycles already deposit from 373 K in rev-vdW-DF2 (solid C), 398 K in r²SCAN+rVV10 (solid C), 348 K in optB88-vdW (solid C) and 448 K in RPBE (solid C), and only the favouring of that solid keeps this from counting. How much of it would form wasn't calculated. At 250 °C rev-vdW-DF2 favours solid C after Ir(CH2CHCH2)(CO)3, by 1.20 eV an atom. The model keeps such atoms on top, for another dose to remove, so a real film may be less pure, or that solid. The precursor's carbon has no sink in the model's main runs, so any that stays shuts the face, and limits the growth by assumption. A lack of deposition by the precursor alone, or a window's upper end, is therefore no sign that it's stable. In the other limit, if its carbon can also become graphite with no barrier, which may be too easy, the precursor alone first goes on depositing at 75 °C in rev-vdW-DF2. Growth counts as self-limited at 225 to 250 °C in rev-vdW-DF2; 275 to 300 °C in r²SCAN+rVV10; 225 to 250 °C in optB88-vdW, though it's unlimited at a lower temperature. Only thresholds tell the two apart, so it may still rise in step with the dose. At 225 °C in optB88-vdW the cycles don't settle, but swing, and their mean is given. Such swings need the model's uniform layer, and may not be real."}, {"member": "Ir(211)", "note": "None up to 923 K in rev-vdW-DF2, r²SCAN+rVV10 and optB88-vdW. How much of it would form wasn't calculated. In the model all sites are alike, and each fragment and top has the best place that was found, so on this face every site can act as the step's edge, and the terraces have no paths of their own. As the precursor lands, a ligand already lets go of much of its hold on the metal, so its binding includes that, and its first barriers aren't those of the whole molecule. Whether a search finds such a form is partly chance, and can make similar precursors' binding differ by over 2 eV. The precursor's carbon has no sink in the model's main runs, so any that stays shuts the face, and limits the growth by assumption. A lack of deposition by the precursor alone, or a window's upper end, is therefore no sign that it's stable. In the other limit, if its carbon can also become graphite with no barrier, which may be too easy, the precursor alone first goes on depositing at 50 °C in rev-vdW-DF2. Growth counts as self-limited at 250 °C in rev-vdW-DF2; 250 °C in r²SCAN+rVV10; 250 to 275 °C in optB88-vdW; 250 to 650 °C in RPBE, though it's unlimited at a lower temperature. Only thresholds tell the two apart, so it may still rise in step with the dose. ", "RPBE": 573.0}]}, {"quantity": "the lowest temperature at which the precursor by itself goes on depositing its metal, or a carbide, nitride, oxide or phosphide of it, in K", "methods_and_checks": ["Our own mean-field simulations of thermal ALD on one face of the film, every 25 °C from 50 to 650 °C, with rate constants from plane-wave DFT: rev-vdW-DF2's structures and vibrations, and each functional's single points. The model has only the film's own surface and buries free carbon only where a quantity says so, so it can miss the decomposition that ends a real window. It assumes that by-products never return, so that an uphill cycle can run, that a dose of Si or B limits itself, and that just one layer of a compound film can react in a cycle, and mixes freely. It also assumes that H and a co-reactant's own species don't crowd the precursor's, though in DFT's layers they do. Many windows rest on that, so a note gives rev-vdW-DF2's value with shared crowding where it differs. Each cycle has its own list of steps, whose choice can change a carbon-bearing precursor's growth hundreds of times, and decide whether there is any. A full layer can jam, since a step's products need their whole size in it, which can give a false lack of growth. Growth can be very sensitive to those sizes: making one residue 7% smaller cut one cycle's a hundredfold, and giving fragments that differ only in H their own sizes, in place of one, moved some onsets by over 200 K, in several functionals alike. Growth counts as the film's where it's near its composition, the precursor doesn't go on depositing with its residues, and no one foreign solid stays favoured, with over one atom a nm² of its foreign elements on the face, through all the doses (in unlimited growth, the precursor's) of the last cycle, or of most of the last ones where they swing. One usually is after some dose, so a real film may be impure. Growth doesn't count as self-limited where a longer dose of the precursor, or of a co-reactant with Al or Zn, was found to raise the deposit steeply, to several layers. All four functionals put every checked deposition from a halide, a carbonyl or RuO4 too far uphill, by about half of its enthalpy's mean size, so a lack of growth, or etching, may be false even where they agree. This model missed our pass mark against published processes (70% of each outcome right, and temperatures within 50 K, better than guessing their median and 75% in order). So did an earlier version, whose cases guided its changes. It ran at its own doses, on flat faces, and is fitted to no case, but wasn't built blind to any. Growth counted, self-limited or not, at any temperature that the paper tried, unless one foreign solid stayed favoured. The figures are rev-vdW-DF2's. Its new cases are too few for a pass. Of 6 processes that grew the metal, it grew it in 3, but all of those are just old cases with one more dose. In 6 that grew an oxide or a nitride, it grew no metal, but nothing else either. For 7 precursors, its temperatures of decomposition were a mean 219 K from the published ones (42% of the absolute temperature; +162 K with its sign), or 120 K (23%; +40 K) if their carbon can become graphite, against 85 K for guessing their median. Many of the published ones are only upper bounds, and one is disputed. On the old cases, which are no test of the changes, it grew the metal in 19 of the 24 that did (RPBE in 4, and rev-vdW-DF2 in 2 if every adsorbate crowds every other), and wrongly in 3 of the 11 that didn't. It was off by 78 K (16%; +58 K) in 18 lowest reported temperatures of growth, against 47 K for guessing, and by 267 K (50%; +255 K) in 8 of decomposition, or 126 K (24%; +37 K) with graphite, against 86 K. Temperatures outside 50 to 650 °C count as those ends, and without graphite 9 of the 15 precursors didn't decompose below 650 °C. Most of the processes that grew the metal burn the ligands of Ru, Rh or Ir, and none confirms the model's growth from a chloride, or of a silicide or an aluminide. The model also missed our pass mark on published processes for Co, Cu, Ni, Pt, W and four nitrides, with no silicide or aluminide among them. They were listed beforehand, but the model was then changed after runs on closely related cycles, and a few weren't calculated. In rev-vdW-DF2 it grew the metal in 13 of 15 that did (7 if every adsorbate crowds every other, and 4 in RPBE), though two of those were only a Cu precursor's own decomposition. The count stayed at 13 until more of nitrogen's steps were added, which made it 14, but that came after these results had been seen, so the gain is no test. It grew the metal in just 2 of 12 more that had been set aside as poorer tests. It grew a conducting nitride in 2 of 10 that did, and only from 450 °C. Of 28 that gave an oxide, another nitride or nothing, it wrongly grew the conductor in 11 (4 with that crowding), and nothing in 14. With O₂ or O₃ as the only co-reactant, all 12 processes of Co, Cu, Ni and W really gave oxides, but it gave the metal in 7. It was off by a mean 122 K (23% of the absolute temperature; +89 K with its sign) in 11 lowest reported temperatures of growth, most of all on the nitrides, against 79 K for guessing their median. In 11 temperatures of decomposition, many only bounds and none on Cu or Ni, it was off by 264 K (51%; +264 K), or 135 K (26%; +84 K) with graphite, against 66 K. Those figures count as 650 °C the 2 that didn't grow below that, and the 7 that didn't decompose (1 with graphite)."], "members": [{"member": "Ir(100)", "note": "No temperature can be given in RPBE. As the precursor lands, a ligand already lets go of much of its hold on the metal, so its binding includes that, and its first barriers aren't those of the whole molecule. Whether a search finds such a form is partly chance, and can make similar precursors' binding differ by over 2 eV. The precursor's carbon has no sink in the model's main runs, so any that stays shuts the face, and limits the growth by assumption. A lack of deposition by the precursor alone, or a window's upper end, is therefore no sign that it's stable. In the other limit, if its carbon can also become graphite with no barrier, which may be too easy, the precursor alone first goes on depositing at 175 °C in rev-vdW-DF2.", "optB88-vdW": 473.0}, {"member": "Ir(111)", "note": "With shared crowding, 373 K. The precursor's carbon has no sink in the model's main runs, so any that stays shuts the face, and limits the growth by assumption. A lack of deposition by the precursor alone, or a window's upper end, is therefore no sign that it's stable. In the other limit, if its carbon can also become graphite with no barrier, which may be too easy, the precursor alone first goes on depositing at 75 °C in rev-vdW-DF2.", "rev-vdW-DF2": 348.0, "r²SCAN+rVV10": 373.0, "optB88-vdW": 348.0, "RPBE": 473.0}, {"member": "Ir(211)", "note": "Perhaps lower in rev-vdW-DF2 and optB88-vdW. With shared crowding, 348 K. In the model all sites are alike, and each fragment and top has the best place that was found, so on this face every site can act as the step's edge, and the terraces have no paths of their own. As the precursor lands, a ligand already lets go of much of its hold on the metal, so its binding includes that, and its first barriers aren't those of the whole molecule. Whether a search finds such a form is partly chance, and can make similar precursors' binding differ by over 2 eV. The precursor's carbon has no sink in the model's main runs, so any that stays shuts the face, and limits the growth by assumption. A lack of deposition by the precursor alone, or a window's upper end, is therefore no sign that it's stable. In the other limit, if its carbon can also become graphite with no barrier, which may be too easy, the precursor alone first goes on depositing at 50 °C in rev-vdW-DF2.", "r²SCAN+rVV10": 348.0}]}, {"quantity": "the lowest temperature at which one dose of the precursor by itself leaves a C atom a nm² in broken ligands, in K", "methods_and_checks": ["Our own mean-field simulations of thermal ALD on one face of the film, every 25 °C from 50 to 650 °C, with rate constants from plane-wave DFT: rev-vdW-DF2's structures and vibrations, and each functional's single points. The model has only the film's own surface and buries free carbon only where a quantity says so, so it can miss the decomposition that ends a real window. It assumes that by-products never return, so that an uphill cycle can run, that a dose of Si or B limits itself, and that just one layer of a compound film can react in a cycle, and mixes freely. It also assumes that H and a co-reactant's own species don't crowd the precursor's, though in DFT's layers they do. Many windows rest on that, so a note gives rev-vdW-DF2's value with shared crowding where it differs. Each cycle has its own list of steps, whose choice can change a carbon-bearing precursor's growth hundreds of times, and decide whether there is any. A full layer can jam, since a step's products need their whole size in it, which can give a false lack of growth. Growth can be very sensitive to those sizes: making one residue 7% smaller cut one cycle's a hundredfold, and giving fragments that differ only in H their own sizes, in place of one, moved some onsets by over 200 K, in several functionals alike. Growth counts as the film's where it's near its composition, the precursor doesn't go on depositing with its residues, and no one foreign solid stays favoured, with over one atom a nm² of its foreign elements on the face, through all the doses (in unlimited growth, the precursor's) of the last cycle, or of most of the last ones where they swing. One usually is after some dose, so a real film may be impure. Growth doesn't count as self-limited where a longer dose of the precursor, or of a co-reactant with Al or Zn, was found to raise the deposit steeply, to several layers. All four functionals put every checked deposition from a halide, a carbonyl or RuO4 too far uphill, by about half of its enthalpy's mean size, so a lack of growth, or etching, may be false even where they agree. This model missed our pass mark against published processes (70% of each outcome right, and temperatures within 50 K, better than guessing their median and 75% in order). So did an earlier version, whose cases guided its changes. It ran at its own doses, on flat faces, and is fitted to no case, but wasn't built blind to any. Growth counted, self-limited or not, at any temperature that the paper tried, unless one foreign solid stayed favoured. The figures are rev-vdW-DF2's. Its new cases are too few for a pass. Of 6 processes that grew the metal, it grew it in 3, but all of those are just old cases with one more dose. In 6 that grew an oxide or a nitride, it grew no metal, but nothing else either. For 7 precursors, its temperatures of decomposition were a mean 219 K from the published ones (42% of the absolute temperature; +162 K with its sign), or 120 K (23%; +40 K) if their carbon can become graphite, against 85 K for guessing their median. Many of the published ones are only upper bounds, and one is disputed. On the old cases, which are no test of the changes, it grew the metal in 19 of the 24 that did (RPBE in 4, and rev-vdW-DF2 in 2 if every adsorbate crowds every other), and wrongly in 3 of the 11 that didn't. It was off by 78 K (16%; +58 K) in 18 lowest reported temperatures of growth, against 47 K for guessing, and by 267 K (50%; +255 K) in 8 of decomposition, or 126 K (24%; +37 K) with graphite, against 86 K. Temperatures outside 50 to 650 °C count as those ends, and without graphite 9 of the 15 precursors didn't decompose below 650 °C. Most of the processes that grew the metal burn the ligands of Ru, Rh or Ir, and none confirms the model's growth from a chloride, or of a silicide or an aluminide. The model also missed our pass mark on published processes for Co, Cu, Ni, Pt, W and four nitrides, with no silicide or aluminide among them. They were listed beforehand, but the model was then changed after runs on closely related cycles, and a few weren't calculated. In rev-vdW-DF2 it grew the metal in 13 of 15 that did (7 if every adsorbate crowds every other, and 4 in RPBE), though two of those were only a Cu precursor's own decomposition. The count stayed at 13 until more of nitrogen's steps were added, which made it 14, but that came after these results had been seen, so the gain is no test. It grew the metal in just 2 of 12 more that had been set aside as poorer tests. It grew a conducting nitride in 2 of 10 that did, and only from 450 °C. Of 28 that gave an oxide, another nitride or nothing, it wrongly grew the conductor in 11 (4 with that crowding), and nothing in 14. With O₂ or O₃ as the only co-reactant, all 12 processes of Co, Cu, Ni and W really gave oxides, but it gave the metal in 7. It was off by a mean 122 K (23% of the absolute temperature; +89 K with its sign) in 11 lowest reported temperatures of growth, most of all on the nitrides, against 79 K for guessing their median. In 11 temperatures of decomposition, many only bounds and none on Cu or Ni, it was off by 264 K (51%; +264 K), or 135 K (26%; +84 K) with graphite, against 66 K. Those figures count as 650 °C the 2 that didn't grow below that, and the 7 that didn't decompose (1 with graphite)."], "members": [{"member": "Ir(100)", "note": "Perhaps lower in rev-vdW-DF2, r²SCAN+rVV10, optB88-vdW and RPBE. As the precursor lands, a ligand already lets go of much of its hold on the metal, so its binding includes that, and its first barriers aren't those of the whole molecule. Whether a search finds such a form is partly chance, and can make similar precursors' binding differ by over 2 eV. The precursor's carbon has no sink in the model's main runs, so any that stays shuts the face, and limits the growth by assumption. A lack of deposition by the precursor alone, or a window's upper end, is therefore no sign that it's stable. In the other limit, if its carbon can also become graphite with no barrier, which may be too easy, the precursor alone first goes on depositing at 175 °C in rev-vdW-DF2."}, {"member": "Ir(111)", "note": "Perhaps lower in rev-vdW-DF2, r²SCAN+rVV10 and optB88-vdW. With shared crowding, 398 K. The precursor's carbon has no sink in the model's main runs, so any that stays shuts the face, and limits the growth by assumption. A lack of deposition by the precursor alone, or a window's upper end, is therefore no sign that it's stable. In the other limit, if its carbon can also become graphite with no barrier, which may be too easy, the precursor alone first goes on depositing at 75 °C in rev-vdW-DF2."}, {"member": "Ir(211)", "note": "Perhaps lower in RPBE. In the model all sites are alike, and each fragment and top has the best place that was found, so on this face every site can act as the step's edge, and the terraces have no paths of their own. As the precursor lands, a ligand already lets go of much of its hold on the metal, so its binding includes that, and its first barriers aren't those of the whole molecule. Whether a search finds such a form is partly chance, and can make similar precursors' binding differ by over 2 eV. The precursor's carbon has no sink in the model's main runs, so any that stays shuts the face, and limits the growth by assumption. A lack of deposition by the precursor alone, or a window's upper end, is therefore no sign that it's stable. In the other limit, if its carbon can also become graphite with no barrier, which may be too easy, the precursor alone first goes on depositing at 50 °C in rev-vdW-DF2.", "rev-vdW-DF2": 373.0, "r²SCAN+rVV10": 348.0, "optB88-vdW": 398.0}]}, {"quantity": "the lowest temperature at which the precursor by itself goes on depositing if its carbon can also become graphite with no barrier, in K", "methods_and_checks": ["Our own mean-field simulations of thermal ALD on one face of the film, every 25 °C from 50 to 650 °C, with rate constants from plane-wave DFT: rev-vdW-DF2's structures and vibrations, and each functional's single points. The model has only the film's own surface and buries free carbon only where a quantity says so, so it can miss the decomposition that ends a real window. It assumes that by-products never return, so that an uphill cycle can run, that a dose of Si or B limits itself, and that just one layer of a compound film can react in a cycle, and mixes freely. It also assumes that H and a co-reactant's own species don't crowd the precursor's, though in DFT's layers they do. Many windows rest on that, so a note gives rev-vdW-DF2's value with shared crowding where it differs. Each cycle has its own list of steps, whose choice can change a carbon-bearing precursor's growth hundreds of times, and decide whether there is any. A full layer can jam, since a step's products need their whole size in it, which can give a false lack of growth. Growth can be very sensitive to those sizes: making one residue 7% smaller cut one cycle's a hundredfold, and giving fragments that differ only in H their own sizes, in place of one, moved some onsets by over 200 K, in several functionals alike. Growth counts as the film's where it's near its composition, the precursor doesn't go on depositing with its residues, and no one foreign solid stays favoured, with over one atom a nm² of its foreign elements on the face, through all the doses (in unlimited growth, the precursor's) of the last cycle, or of most of the last ones where they swing. One usually is after some dose, so a real film may be impure. Growth doesn't count as self-limited where a longer dose of the precursor, or of a co-reactant with Al or Zn, was found to raise the deposit steeply, to several layers. All four functionals put every checked deposition from a halide, a carbonyl or RuO4 too far uphill, by about half of its enthalpy's mean size, so a lack of growth, or etching, may be false even where they agree. This model missed our pass mark against published processes (70% of each outcome right, and temperatures within 50 K, better than guessing their median and 75% in order). So did an earlier version, whose cases guided its changes. It ran at its own doses, on flat faces, and is fitted to no case, but wasn't built blind to any. Growth counted, self-limited or not, at any temperature that the paper tried, unless one foreign solid stayed favoured. The figures are rev-vdW-DF2's. Its new cases are too few for a pass. Of 6 processes that grew the metal, it grew it in 3, but all of those are just old cases with one more dose. In 6 that grew an oxide or a nitride, it grew no metal, but nothing else either. For 7 precursors, its temperatures of decomposition were a mean 219 K from the published ones (42% of the absolute temperature; +162 K with its sign), or 120 K (23%; +40 K) if their carbon can become graphite, against 85 K for guessing their median. Many of the published ones are only upper bounds, and one is disputed. On the old cases, which are no test of the changes, it grew the metal in 19 of the 24 that did (RPBE in 4, and rev-vdW-DF2 in 2 if every adsorbate crowds every other), and wrongly in 3 of the 11 that didn't. It was off by 78 K (16%; +58 K) in 18 lowest reported temperatures of growth, against 47 K for guessing, and by 267 K (50%; +255 K) in 8 of decomposition, or 126 K (24%; +37 K) with graphite, against 86 K. Temperatures outside 50 to 650 °C count as those ends, and without graphite 9 of the 15 precursors didn't decompose below 650 °C. Most of the processes that grew the metal burn the ligands of Ru, Rh or Ir, and none confirms the model's growth from a chloride, or of a silicide or an aluminide. The model also missed our pass mark on published processes for Co, Cu, Ni, Pt, W and four nitrides, with no silicide or aluminide among them. They were listed beforehand, but the model was then changed after runs on closely related cycles, and a few weren't calculated. In rev-vdW-DF2 it grew the metal in 13 of 15 that did (7 if every adsorbate crowds every other, and 4 in RPBE), though two of those were only a Cu precursor's own decomposition. The count stayed at 13 until more of nitrogen's steps were added, which made it 14, but that came after these results had been seen, so the gain is no test. It grew the metal in just 2 of 12 more that had been set aside as poorer tests. It grew a conducting nitride in 2 of 10 that did, and only from 450 °C. Of 28 that gave an oxide, another nitride or nothing, it wrongly grew the conductor in 11 (4 with that crowding), and nothing in 14. With O₂ or O₃ as the only co-reactant, all 12 processes of Co, Cu, Ni and W really gave oxides, but it gave the metal in 7. It was off by a mean 122 K (23% of the absolute temperature; +89 K with its sign) in 11 lowest reported temperatures of growth, most of all on the nitrides, against 79 K for guessing their median. In 11 temperatures of decomposition, many only bounds and none on Cu or Ni, it was off by 264 K (51%; +264 K), or 135 K (26%; +84 K) with graphite, against 66 K. Those figures count as 650 °C the 2 that didn't grow below that, and the 7 that didn't decompose (1 with graphite)."], "members": [{"member": "Ir(100)", "note": "As the precursor lands, a ligand already lets go of much of its hold on the metal, so its binding includes that, and its first barriers aren't those of the whole molecule. Whether a search finds such a form is partly chance, and can make similar precursors' binding differ by over 2 eV. The precursor's carbon has no sink in the model's main runs, so any that stays shuts the face, and limits the growth by assumption. A lack of deposition by the precursor alone, or a window's upper end, is therefore no sign that it's stable. In the other limit, if its carbon can also become graphite with no barrier, which may be too easy, the precursor alone first goes on depositing at 175 °C in rev-vdW-DF2.", "rev-vdW-DF2": 448.0, "r²SCAN+rVV10": 448.0, "optB88-vdW": 448.0, "RPBE": 423.0}, {"member": "Ir(111)", "note": "With shared crowding, 373 K. The precursor's carbon has no sink in the model's main runs, so any that stays shuts the face, and limits the growth by assumption. A lack of deposition by the precursor alone, or a window's upper end, is therefore no sign that it's stable. In the other limit, if its carbon can also become graphite with no barrier, which may be too easy, the precursor alone first goes on depositing at 75 °C in rev-vdW-DF2.", "rev-vdW-DF2": 348.0, "r²SCAN+rVV10": 373.0, "optB88-vdW": 348.0, "RPBE": 473.0}, {"member": "Ir(211)", "note": "Perhaps lower in rev-vdW-DF2 and optB88-vdW. With shared crowding, 348 K. In the model all sites are alike, and each fragment and top has the best place that was found, so on this face every site can act as the step's edge, and the terraces have no paths of their own. As the precursor lands, a ligand already lets go of much of its hold on the metal, so its binding includes that, and its first barriers aren't those of the whole molecule. Whether a search finds such a form is partly chance, and can make similar precursors' binding differ by over 2 eV. The precursor's carbon has no sink in the model's main runs, so any that stays shuts the face, and limits the growth by assumption. A lack of deposition by the precursor alone, or a window's upper end, is therefore no sign that it's stable. In the other limit, if its carbon can also become graphite with no barrier, which may be too easy, the precursor alone first goes on depositing at 50 °C in rev-vdW-DF2.", "r²SCAN+rVV10": 348.0}]}, {"quantity": "the width of the film's window of self-limited growth up to 400 °C, in K (25 for each temperature in it)", "methods_and_checks": ["Our own mean-field simulations of thermal ALD on one face of the film, every 25 °C from 50 to 650 °C, with rate constants from plane-wave DFT: rev-vdW-DF2's structures and vibrations, and each functional's single points. The model has only the film's own surface and buries free carbon only where a quantity says so, so it can miss the decomposition that ends a real window. It assumes that by-products never return, so that an uphill cycle can run, that a dose of Si or B limits itself, and that just one layer of a compound film can react in a cycle, and mixes freely. It also assumes that H and a co-reactant's own species don't crowd the precursor's, though in DFT's layers they do. Many windows rest on that, so a note gives rev-vdW-DF2's value with shared crowding where it differs. Each cycle has its own list of steps, whose choice can change a carbon-bearing precursor's growth hundreds of times, and decide whether there is any. A full layer can jam, since a step's products need their whole size in it, which can give a false lack of growth. Growth can be very sensitive to those sizes: making one residue 7% smaller cut one cycle's a hundredfold, and giving fragments that differ only in H their own sizes, in place of one, moved some onsets by over 200 K, in several functionals alike. Growth counts as the film's where it's near its composition, the precursor doesn't go on depositing with its residues, and no one foreign solid stays favoured, with over one atom a nm² of its foreign elements on the face, through all the doses (in unlimited growth, the precursor's) of the last cycle, or of most of the last ones where they swing. One usually is after some dose, so a real film may be impure. Growth doesn't count as self-limited where a longer dose of the precursor, or of a co-reactant with Al or Zn, was found to raise the deposit steeply, to several layers. All four functionals put every checked deposition from a halide, a carbonyl or RuO4 too far uphill, by about half of its enthalpy's mean size, so a lack of growth, or etching, may be false even where they agree. This model missed our pass mark against published processes (70% of each outcome right, and temperatures within 50 K, better than guessing their median and 75% in order). So did an earlier version, whose cases guided its changes. It ran at its own doses, on flat faces, and is fitted to no case, but wasn't built blind to any. Growth counted, self-limited or not, at any temperature that the paper tried, unless one foreign solid stayed favoured. The figures are rev-vdW-DF2's. Its new cases are too few for a pass. Of 6 processes that grew the metal, it grew it in 3, but all of those are just old cases with one more dose. In 6 that grew an oxide or a nitride, it grew no metal, but nothing else either. For 7 precursors, its temperatures of decomposition were a mean 219 K from the published ones (42% of the absolute temperature; +162 K with its sign), or 120 K (23%; +40 K) if their carbon can become graphite, against 85 K for guessing their median. Many of the published ones are only upper bounds, and one is disputed. On the old cases, which are no test of the changes, it grew the metal in 19 of the 24 that did (RPBE in 4, and rev-vdW-DF2 in 2 if every adsorbate crowds every other), and wrongly in 3 of the 11 that didn't. It was off by 78 K (16%; +58 K) in 18 lowest reported temperatures of growth, against 47 K for guessing, and by 267 K (50%; +255 K) in 8 of decomposition, or 126 K (24%; +37 K) with graphite, against 86 K. Temperatures outside 50 to 650 °C count as those ends, and without graphite 9 of the 15 precursors didn't decompose below 650 °C. Most of the processes that grew the metal burn the ligands of Ru, Rh or Ir, and none confirms the model's growth from a chloride, or of a silicide or an aluminide. The model also missed our pass mark on published processes for Co, Cu, Ni, Pt, W and four nitrides, with no silicide or aluminide among them. They were listed beforehand, but the model was then changed after runs on closely related cycles, and a few weren't calculated. In rev-vdW-DF2 it grew the metal in 13 of 15 that did (7 if every adsorbate crowds every other, and 4 in RPBE), though two of those were only a Cu precursor's own decomposition. The count stayed at 13 until more of nitrogen's steps were added, which made it 14, but that came after these results had been seen, so the gain is no test. It grew the metal in just 2 of 12 more that had been set aside as poorer tests. It grew a conducting nitride in 2 of 10 that did, and only from 450 °C. Of 28 that gave an oxide, another nitride or nothing, it wrongly grew the conductor in 11 (4 with that crowding), and nothing in 14. With O₂ or O₃ as the only co-reactant, all 12 processes of Co, Cu, Ni and W really gave oxides, but it gave the metal in 7. It was off by a mean 122 K (23% of the absolute temperature; +89 K with its sign) in 11 lowest reported temperatures of growth, most of all on the nitrides, against 79 K for guessing their median. In 11 temperatures of decomposition, many only bounds and none on Cu or Ni, it was off by 264 K (51%; +264 K), or 135 K (26%; +84 K) with graphite, against 66 K. Those figures count as 650 °C the 2 that didn't grow below that, and the 7 that didn't decompose (1 with graphite)."], "members": [{"member": "Ir(100)", "note": "With shared crowding, 0 K. The precursor's own deposition leaves 0 K of rev-vdW-DF2's window if its carbon can also become graphite with no barrier. At 250 °C rev-vdW-DF2 favours solid C after Ir(CH2CHCH2)(CO)3, by 1.40 eV an atom. The model keeps such atoms on top, for another dose to remove, so a real film may be less pure, or that solid. As the precursor lands, a ligand already lets go of much of its hold on the metal, so its binding includes that, and its first barriers aren't those of the whole molecule. Whether a search finds such a form is partly chance, and can make similar precursors' binding differ by over 2 eV. The precursor's carbon has no sink in the model's main runs, so any that stays shuts the face, and limits the growth by assumption. A lack of deposition by the precursor alone, or a window's upper end, is therefore no sign that it's stable. In the other limit, if its carbon can also become graphite with no barrier, which may be too easy, the precursor alone first goes on depositing at 175 °C in rev-vdW-DF2. Growth counts as self-limited at 225 °C in optB88-vdW, though it's unlimited at a lower temperature. Only thresholds tell the two apart, so it may still rise in step with the dose. ", "RPBE": 200.0}, {"member": "Ir(111)", "note": "With shared crowding, 0 K. The precursor's own deposition leaves 0 K of rev-vdW-DF2's window if its carbon can also become graphite with no barrier. At 250 °C rev-vdW-DF2 favours solid C after Ir(CH2CHCH2)(CO)3, by 1.20 eV an atom. The model keeps such atoms on top, for another dose to remove, so a real film may be less pure, or that solid. The precursor's carbon has no sink in the model's main runs, so any that stays shuts the face, and limits the growth by assumption. A lack of deposition by the precursor alone, or a window's upper end, is therefore no sign that it's stable. In the other limit, if its carbon can also become graphite with no barrier, which may be too easy, the precursor alone first goes on depositing at 75 °C in rev-vdW-DF2. Growth counts as self-limited at 225 to 250 °C in rev-vdW-DF2; 275 to 300 °C in r²SCAN+rVV10; 225 to 250 °C in optB88-vdW, though it's unlimited at a lower temperature. Only thresholds tell the two apart, so it may still rise in step with the dose. At 225 °C in optB88-vdW the cycles don't settle, but swing, and their mean is given. Such swings need the model's uniform layer, and may not be real.", "RPBE": 0.0}, {"member": "Ir(211)", "note": "In the model all sites are alike, and each fragment and top has the best place that was found, so on this face every site can act as the step's edge, and the terraces have no paths of their own. As the precursor lands, a ligand already lets go of much of its hold on the metal, so its binding includes that, and its first barriers aren't those of the whole molecule. Whether a search finds such a form is partly chance, and can make similar precursors' binding differ by over 2 eV. The precursor's carbon has no sink in the model's main runs, so any that stays shuts the face, and limits the growth by assumption. A lack of deposition by the precursor alone, or a window's upper end, is therefore no sign that it's stable. In the other limit, if its carbon can also become graphite with no barrier, which may be too easy, the precursor alone first goes on depositing at 50 °C in rev-vdW-DF2. Growth counts as self-limited at 250 °C in rev-vdW-DF2; 250 °C in r²SCAN+rVV10; 250 to 275 °C in optB88-vdW; 250 to 650 °C in RPBE, though it's unlimited at a lower temperature. Only thresholds tell the two apart, so it may still rise in step with the dose. ", "rev-vdW-DF2": 0.0, "r²SCAN+rVV10": 0.0, "optB88-vdW": 0.0, "RPBE": 125.0}]}]}